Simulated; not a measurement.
{"series": "The slip by 1/2[1 -1 0] on (1 1 1), in the shuffle set in zinc-blende GaSb, by free carriers", "what_changes": "the free carriers", "about": "These values are gathered from the members' own records, and the series may have further members that aren't given here. A pair of members is compared in the methods that have both. The methods disagree on it if two put it in opposite orders, each by more than any stated margin, and it's otherwise too close to tell if one is within that margin. Signs are counted likewise. A percentage is null where the mean size is within the margin. Agreement between methods doesn't show that they're right.", "quantities": [{"quantity": "the highest energy on the straight path, in mJ/m²", "methods_and_checks": [{"for": ["10×10²⁰ free electrons per cm³", "2×10²⁰ free electrons per cm³", "2×10²⁰ free holes per cm³", "10×10²⁰ free holes per cm³"], "about": "r²SCAN relaxed a member in the DFT code, with plane waves and PAW, and any other functional is a single point on that structure, scaled to its own volume but for HSE06 and TASK. The carriers have a uniform background of opposite charge in place of dopants, in the neutral crystal's lattice. The smearing weakens their binding, and a deep level can draw only on the carriers of this short cell. The energy of slip hasn't been checked against measurements. The effect of strain or of carriers hasn't been checked against measurements."}, {"for": ["none"], "about": "r²SCAN relaxed a member in the DFT code, with plane waves and PAW, and any other functional is a single point on that structure, scaled to its own volume but for HSE06 and TASK. The energy of slip hasn't been checked against measurements."}], "members": [{"member": "10×10²⁰ free electrons per cm³", "note": "In HSE06 the DFT code warned of gap_may_close. That is a numerical caution on a cell with little or no gap, and not a finding.", "r2SCAN": 774.0, "HSE06": 768.0, "PBEsol": 646.0, "LDA": 673.0}, {"member": "2×10²⁰ free electrons per cm³", "note": "In HSE06 the DFT code warned of gap_may_close. That is a numerical caution on a cell with little or no gap, and not a finding.", "r2SCAN": 1013.0, "HSE06": 1030.0, "PBEsol": 844.0, "LDA": 882.0}, {"member": "none", "note": "In HSE06 the DFT code warned of gap_may_close. That is a numerical caution on a cell with little or no gap, and not a finding.", "r2SCAN": 1058.0, "HSE06": 1098.0, "PBEsol": 871.0, "LDA": 910.0}, {"member": "2×10²⁰ free holes per cm³", "note": "In HSE06 the DFT code warned of gap_may_close. That is a numerical caution on a cell with little or no gap, and not a finding.", "r2SCAN": 1064.0, "HSE06": 1080.0, "PBEsol": 883.0, "LDA": 924.0}, {"member": "10×10²⁰ free holes per cm³", "note": "In HSE06 the DFT code warned of gap_may_close. That is a numerical caution on a cell with little or no gap, and not a finding.", "r2SCAN": 1029.0, "HSE06": 1037.0, "PBEsol": 862.0, "LDA": 905.0}], "agreement": {"margin": 5.0, "all methods": {"on_each_member's_sign": {"agree": 5, "disagree": 0}, "on_each_pair's_order": {"agree": 8, "disagree": 1, "too_close_to_tell": 1}}, "HSE06 against r2SCAN": {"on_each_member's_sign": {"agree": 5, "disagree": 0}, "on_each_pair's_order": {"agree": 9, "disagree": 1}, "mean_difference": 15.0, "mean_absolute_difference_as_percent_of_the_mean_size": 1.8, "mean_absolute_difference_in_changes_between_members_as_percent_of_their_mean_size": 16.2}, "PBEsol against r2SCAN": {"on_each_member's_sign": {"agree": 5, "disagree": 0}, "on_each_pair's_order": {"agree": 10, "disagree": 0}, "mean_difference": -166.0, "mean_absolute_difference_as_percent_of_the_mean_size": 16.8, "mean_absolute_difference_in_changes_between_members_as_percent_of_their_mean_size": 21.1}, "LDA against r2SCAN": {"on_each_member's_sign": {"agree": 5, "disagree": 0}, "on_each_pair's_order": {"agree": 9, "disagree": 0, "too_close_to_tell": 1}, "mean_difference": -129.0, "mean_absolute_difference_as_percent_of_the_mean_size": 13.0, "mean_absolute_difference_in_changes_between_members_as_percent_of_their_mean_size": 17.6}}}, {"quantity": "the highest energy on the path that relaxes sideways, in mJ/m²", "methods_and_checks": [{"for": ["10×10²⁰ free electrons per cm³", "2×10²⁰ free electrons per cm³", "2×10²⁰ free holes per cm³", "10×10²⁰ free holes per cm³"], "about": "r²SCAN relaxed a member in the DFT code, with plane waves and PAW, and any other functional is a single point on that structure, scaled to its own volume but for HSE06 and TASK. The carriers have a uniform background of opposite charge in place of dopants, in the neutral crystal's lattice. The smearing weakens their binding, and a deep level can draw only on the carriers of this short cell. The energy of slip hasn't been checked against measurements. The effect of strain or of carriers hasn't been checked against measurements."}, {"for": ["none"], "about": "r²SCAN relaxed a member in the DFT code, with plane waves and PAW, and any other functional is a single point on that structure, scaled to its own volume but for HSE06 and TASK. The energy of slip hasn't been checked against measurements."}], "members": [{"member": "10×10²⁰ free electrons per cm³", "note": "In HSE06 the DFT code warned of gap_may_close. That is a numerical caution on a cell with little or no gap, and not a finding.", "r2SCAN": 683.0, "HSE06": 678.0, "PBEsol": 545.0, "LDA": 565.0}, {"member": "2×10²⁰ free electrons per cm³", "note": "In HSE06 the DFT code warned of gap_may_close. That is a numerical caution on a cell with little or no gap, and not a finding.", "r2SCAN": 933.0, "HSE06": 956.0, "PBEsol": 757.0, "LDA": 788.0}, {"member": "none", "note": "In HSE06 the DFT code warned of gap_may_close. That is a numerical caution on a cell with little or no gap, and not a finding.", "r2SCAN": 981.0, "HSE06": 1028.0, "PBEsol": 782.0, "LDA": 814.0}, {"member": "2×10²⁰ free holes per cm³", "note": "In HSE06 the DFT code warned of gap_may_close. That is a numerical caution on a cell with little or no gap, and not a finding.", "r2SCAN": 989.0, "HSE06": 1011.0, "PBEsol": 801.0, "LDA": 836.0}, {"member": "10×10²⁰ free holes per cm³", "note": "In HSE06 the DFT code warned of gap_may_close. That is a numerical caution on a cell with little or no gap, and not a finding.", "r2SCAN": 961.0, "HSE06": 972.0, "PBEsol": 791.0, "LDA": 829.0}], "agreement": {"margin": 5.0, "all methods": {"on_each_member's_sign": {"agree": 5, "disagree": 0}, "on_each_pair's_order": {"agree": 8, "disagree": 2}}, "HSE06 against r2SCAN": {"on_each_member's_sign": {"agree": 5, "disagree": 0}, "on_each_pair's_order": {"agree": 9, "disagree": 1}, "mean_difference": 19.6, "mean_absolute_difference_as_percent_of_the_mean_size": 2.4, "mean_absolute_difference_in_changes_between_members_as_percent_of_their_mean_size": 17.6}, "PBEsol against r2SCAN": {"on_each_member's_sign": {"agree": 5, "disagree": 0}, "on_each_pair's_order": {"agree": 9, "disagree": 1}, "mean_difference": -174.0, "mean_absolute_difference_as_percent_of_the_mean_size": 19.2, "mean_absolute_difference_in_changes_between_members_as_percent_of_their_mean_size": 21.2}, "LDA against r2SCAN": {"on_each_member's_sign": {"agree": 5, "disagree": 0}, "on_each_pair's_order": {"agree": 9, "disagree": 1}, "mean_difference": -143.0, "mean_absolute_difference_as_percent_of_the_mean_size": 15.7, "mean_absolute_difference_in_changes_between_members_as_percent_of_their_mean_size": 18.0}}}]}